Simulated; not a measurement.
{"property": "nucleation of a metal on a surface: a small cluster, flat against heaped", "metal": "Au", "atoms": 4, "substrate": "Ti(0001)", "series": ["Au clusters on Ti(0001), by the number of atoms", "Clusters of 4 atoms on Ti(0001), by the metal", "Clusters of 4 Au atoms, by the substrate"], "slab": "The slab was cut from the bulk crystal, and its lowest 32 atoms are held. Its cell has 64 atoms.", "method": "Plane-wave PAW DFT, with a dipole correction, a 3×3 k-mesh and 0.15 eV of Gaussian smearing, from which the energies are extrapolated to none. PBEsol (cutoff 420 eV) chose the structures. r²SCAN+rVV10 (450 eV) and RPBE (420 eV) relaxed those again wherever they give a value, with no wider search. Each of these has its own lattice constant, with r²SCAN+rVV10's c/a. In the DFT code each final energy had a search for lower electronic states with collinear spins, which doesn't try every magnetic order. There is no spin–orbit, zero-point or thermal term, and no vibrations were calculated. The free atom is in each method's lowest state, which needn't be the real atom's.", "search": "The learned potentials PET-MAD-S v1.6.0 and PET-OMat-S v1.0.0 (with D3) relaxed 220 random, grown and altered starts, and any that split or came within 4.3 Å of its periodic image was dropped. PBEsol at 420 eV on a 2×2 k-mesh shifted off Γ began to relax 14 of their low structures, and went on with 6, of which 3 had the full settings. A potential also chose some of the relaxations' steps, but every structure here ends on DFT's own forces (at most 0.06 eV/Å, or 0.08 in the other relaxed methods).", "definitions": "A cluster is heaped if an atom sits on top of others, or stands over 1.2 Å above one and clearly further from the slab, so an upright one counts. Any other is called flat, and can be tilted, puckered or even three-dimensional. Either may be a saddle. One under which a bond of the slab has parted counts apart, as reacted. Reactions, alloying and defects weren't searched for. But for their difference, the energies are of the lower of flat and heaped, and a positive binding is a gain.", "known_errors": "This method missed our own marks against measurements. In r²SCAN+rVV10, dimers' binding on metals had a median error of 47% (0.09 eV; always guessing the measured median gives 34%), too strong in 6 of 14, with the right sign in 10 of 11 changes over 0.1 eV. Lone atoms' binding, nearly all on metals, had a median error of 26% (0.53 eV; always guessing the measured median gives 15%), too strong in 21 of 26, with the right sign in 48 of 62 changes over 0.1 eV. Whether the flat cluster of six is the lower gave the observed wetting in 50 of 59 pairs, and wrongly said 'wets' in 9 and 'does not wet' in 0, while guessing that metals alone are wetted gets 50. No nitride, silica or passivated face was among these. A search of twice the effort from another seed, on 25 random pairs of this sort, ended over 0.1 eV lower for 8 of 129 structures and as much higher for 1 (by at most 1.2 eV, or 11% of that one's binding against free atoms). It found 6 forms that the first hadn't, and missed 3. With a denser mesh (and a metal one layer thicker) or a wider sheet, the binding per atom of 12 clusters of four against free atoms moved by at most 0.09 eV (2%). Heaped less flat moved by at most 0.11 eV (10% of its mean size), but for one case whose new search missed the lowest heap, by 2.0 eV.", "doubts": ["Some of these results are doubtful; see the notes after them."], "energies_eV": {"heaped less flat, for the whole cluster (positive if flat is lower)": {"PBEsol": 1.8, "r²SCAN+rVV10": 1.52, "RPBE": 1.71}, "binding per atom, against lone adatoms": {"PBEsol": -0.02, "r²SCAN+rVV10": 0.11, "RPBE": 0.01}, "binding of the last atom, against a lone adatom": {"PBEsol": -0.03, "r²SCAN+rVV10": 0.16, "RPBE": 0.09}, "energy per atom over the bulk metal": {"PBEsol": -0.94, "r²SCAN+rVV10": -0.72, "RPBE": -1.2}, "binding per atom, against free atoms": {"PBEsol": 4.68, "r²SCAN+rVV10": 4.53, "RPBE": 3.65}, "binding against two clusters, of 2 and 2 atoms": {"PBEsol": 0.03, "r²SCAN+rVV10": 0.19, "RPBE": 0.13}}, "agreement_on_the_sign": {"heaped less flat, for the whole cluster (positive if flat is lower)": "all 3 methods agree", "binding per atom, against lone adatoms": "too close to tell, as a value is within 0.04 eV of zero"}, "structures_in_PBEsol": {"surface_cell_ang": [[11.6, 0.0], [5.8, 10.05]], "flat": {"shape": "planar", "raised_atoms": 0, "distances_between_neighbours_ang": [3.17, 3.18, 3.19], "each_atom's_nearest_in_the_slab_ang": ["Ti 2.64, Ti 2.64, Ti 2.65", "Ti 2.55, Ti 2.64, Ti 2.64", "Ti 2.55, Ti 2.64, Ti 2.65", "Ti 2.55, Ti 2.64, Ti 2.64"], "heights_over_the_clean_slab's_highest_atom_but_H_ang": [2.0, 1.96, 1.96, 1.95], "largest_move_of_a_slab_atom_but_H_ang": 0.15, "atoms'_Hirshfeld_moments_muB": [0.0, 0.0, 0.0, 0.0], "moment_of_the_cell_muB": 12.3, "work_function_eV": 4.27, "binding_within_the_cluster_lifted_off_and_frozen_eV": 3.16, "binding_of_that_frozen_cluster_to_the_slab_eV": 15.54, "distance_to_its_periodic_image_ang": 6.1, "atoms_from_its_middle_ang": ["Au 0.00 -0.01 0.03", "Au 0.01 3.18 -0.01", "Au 2.75 -1.58 -0.01", "Au -2.76 -1.59 -0.02"], "nearest_slab_atoms_ang": ["Ti 1.42 -0.82 -2.05", "Ti 0.00 1.64 -2.04", "Ti -1.42 -0.82 -2.05", "Ti 1.50 4.20 -1.93", "Ti -2.89 -3.40 -1.94", "Ti 4.39 -0.80 -1.93", "Ti -4.39 -0.80 -1.94", "Ti -1.50 4.21 -1.93", "Ti 2.89 -3.40 -1.92"]}, "heaped": {"shape": "three-dimensional", "raised_atoms": 1, "distances_between_neighbours_ang": [2.74, 2.74, 2.74, 3.09, 3.09, 3.1], "each_atom's_nearest_in_the_slab_ang": ["Ti 2.60, Ti 2.64, Ti 2.65", "Ti 2.61, Ti 2.64, Ti 2.64", "Ti 4.40", "Ti 2.61, Ti 2.64, Ti 2.65"], "heights_over_the_clean_slab's_highest_atom_but_H_ang": [1.98, 1.98, 4.06, 1.98], "largest_move_of_a_slab_atom_but_H_ang": 0.09, "atoms'_Hirshfeld_moments_muB": [0.0, 0.0, 0.0, 0.0], "moment_of_the_cell_muB": 13.4, "work_function_eV": 4.64, "binding_within_the_cluster_lifted_off_and_frozen_eV": 5.47, "binding_of_that_frozen_cluster_to_the_slab_eV": 11.44, "distance_to_its_periodic_image_ang": 8.5, "atoms_from_its_middle_ang": ["Au -1.54 0.89 -0.52", "Au 1.55 0.89 -0.52", "Au 0.00 0.00 1.56", "Au -0.01 -1.79 -0.52"], "nearest_slab_atoms_ang": ["Ti -2.96 1.71 -2.55", "Ti 0.01 -3.42 -2.55", "Ti 2.97 1.71 -2.54", "Ti -1.49 -0.86 -2.50", "Ti 0.01 1.73 -2.49", "Ti 1.50 -0.86 -2.49"]}}, "lone_adatom": {"binding_against_the_free_atom_eV": {"PBEsol": 4.69, "r²SCAN+rVV10": 4.43, "RPBE": 3.64}, "in_PBEsol": {"each_atom's_nearest_in_the_slab_ang": ["Ti 2.60, Ti 2.60, Ti 2.60"], "heights_over_the_clean_slab's_highest_atom_but_H_ang": [1.9], "largest_move_of_a_slab_atom_but_H_ang": 0.09, "atoms'_Hirshfeld_moments_muB": [0.0], "moment_of_the_cell_muB": 14.5, "work_function_eV": 4.42}}, "free_atom's_unpaired_electrons": {"PBEsol": 1.0, "r²SCAN+rVV10": 1.0, "RPBE": 1.0}, "bulk_metal_cohesive_energy_eV": {"PBEsol": 3.73, "r²SCAN+rVV10": 3.82, "RPBE": 2.46}, "clean_slab_in_PBEsol": {"work_function_eV": 4.47}, "other_runs": "Those of the lone adatom, the clean slab and the other references are in this pair's record of two atoms, and each smaller cluster's in its own.", "notes_on_the_results": {"doubts": ["The program questioned the state or energy of the lone adatom in PBEsol (unconfirmed_state), the flat cluster of 3 in PBEsol (unconfirmed_state), the flat cluster in PBEsol (unconfirmed_state), the heaped cluster in PBEsol (unconfirmed_state) and the clean slab in PBEsol (unconfirmed_state).", "The clean slab is magnetic in PBEsol, r²SCAN+rVV10 and RPBE, which may be an artefact, and the energies there include whatever of that magnetism the metal quenches."]}, "run_times": ["search for a cluster's structures on the learned potential PET-MAD-S v1.6.0 (68 atoms): 338 s on 8 vCPUs (AMD EPYC).", "search for a cluster's structures on the learned potential PET-OMat-S v1.0.0 (68 atoms): 286 s on 8 vCPUs (Intel Xeon).", "PBEsol points of a first look at a cluster (first steps chosen on PET-MAD-S v1.6.0, corrected to them), in the DFT code, 6 runs (68 atoms): 187 to 1,235 s each on 8 vCPUs (AMD EPYC, AMD EPYC 9755, Intel Xeon).", "PBEsol points of a first look at a cluster (first steps chosen on PET-OMat-S v1.0.0, corrected to them), in the DFT code, 8 runs (68 atoms): 179 to 372 s each on 8 vCPUs (AMD EPYC, AMD EPYC 9755, Intel Xeon).", "PBEsol points that relax a cluster (first steps chosen on PET-MAD-S v1.6.0, corrected to them), in the DFT code (68 atoms): 238 s on 8 vCPUs (Intel Xeon).", "PBEsol points that relax a cluster (first steps chosen on PET-OMat-S v1.0.0, corrected to them), in the DFT code (68 atoms): 1,050 s on 8 vCPUs (AMD EPYC 9755).", "PBEsol points that relax a cluster, with the search for lower states (first steps chosen on PET-OMat-S v1.0.0, corrected to them), in the DFT code, 2 runs (68 atoms): 1,709 to 1,952 s each on 16 vCPUs (Intel Xeon).", "PBEsol points that relax a cluster, with the search for lower states (first steps chosen on PET-MAD-S v1.6.0, corrected to them), in the DFT code (68 atoms): 1,073 s on 16 vCPUs (AMD EPYC).", "r²SCAN+rVV10 points that relax a cluster, with the search for lower states (first steps chosen on PET-OMat-S v1.0.0, corrected to them), in the DFT code (68 atoms): 1,740 s on 16 vCPUs (Intel Xeon).", "RPBE points that relax a cluster, with the search for lower states (first steps chosen on PET-OMat-S v1.0.0, corrected to them), in the DFT code (68 atoms): 467 s on 16 vCPUs (AMD EPYC).", "PBEsol single points of a cluster lifted off its slab, with the search for lower states, in the DFT code, 2 runs (4 atoms): 36 to 37 s each on 8 vCPUs (Intel Xeon).", "r²SCAN+rVV10 points that relax a cluster, with the search for lower states (first steps chosen on PET-MAD-S v1.6.0, corrected to them), in the DFT code (68 atoms): 649 s on 16 vCPUs (AMD EPYC).", "RPBE points that relax a cluster, with the search for lower states (first steps chosen on PET-MAD-S v1.6.0, corrected to them), in the DFT code (68 atoms): 478 s on 16 vCPUs (AMD EPYC)."]}